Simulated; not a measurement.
{"material": "P6₃/mmc Hf(10-11) on Pnma NdScO₃(001)", "family": "metals on semiconductors and insulators", "design": {"substrate": "NdScO3", "film": "Hf", "fit": 1}, "method": "One abrupt interface between two stoichiometric slabs in vacuum, at 0 K, with the film strained to the substrate. Indices are on the axes of each space group's standard setting. Each crystal was relaxed beforehand in r²SCAN+rVV10 in VASP. The learned potential PET-MAD ranked its faces and endings, and with D3 chose the arrangement, and but for magnetic metals and some other magnets set the film's thinning and inner displacements and each slab's far face, which DFT holds as they are. r²SCAN+rVV10 in our DFT code (PAW, 480 eV, dipole correction) relaxed up to 6 Å on each side of the interface, and the same atoms of each slab alone, for up to three pairs of endings. The values are those of the pair with the highest work of separation less the cost of its two cuts, which is the potential's less what the bare slabs gain in DFT. Band edges are those of the unstrained bulk crystals in HSE06, plus any spin–orbit shift from r²SCAN in VASP, lined up by the atoms' potentials in each slab's middle, and followed to the interface along any field there.", "check_against_measurements": {"summary": "The barriers were compared with published measurements on 249 pairs, whatever face was measured and with a pair's two barriers related by its measured gap, and were 0.45 eV off for electrons and 0.53 for holes (root mean square), with the largest misses on wide gaps. Their differences between two substrates under one metal beat predicting none, though for electrons only narrowly without the gaps of over 5 eV, but those between two metals on one substrate didn't: they were 0.44 eV off against 0.38, though 70% of those measured at 0.2 eV or more had the right sign. The works were compared with those of 62 pairs, mostly from liquid drops on ceramics or glass and then raised by 28% (the median by which the solid metals' calculated surface energies exceed their liquids' measured surface tensions), and were 0.76 J/m² too high on average, most of all on nitrides, SiC and diamond, and their differences were worse than predicting none (1.04 against 0.54 J/m²). The dipole is unchecked. Where two metals' barriers were calculated to differ by 0.65 eV or more, the measured difference was typically a third of that, so a ranking of metals is the calculation's, and may not hold in real contacts. The 25 electron barriers that were calculated at 0.6 eV or less, with 1.5 eV or more for holes, were 0.5 eV too low on average. About a fifth of the library was added after this comparison: most of its magnets, ordered alloys and semimetals, every crystal of over 24 atoms, and those with Pr, Nd or a noble gas. Eleven electron barriers with those metals, seven of them Cr's, were then 0.77 eV off, or 0.43 without Cr on BN, which was 2.2 eV too low. Three more were stopped unfinished.", "properties": {"electron barrier": {"bar": "missed, with an error in a change of substrate of 0.63 eV, against a bar of 0.40 and 1.31 for predicting no change", "least_change_taken_as_resolved": "0.65 eV"}, "hole barrier": {"bar": "missed, with an error in a change of substrate of 0.80 eV, against a bar of 0.40 and 1.71 for predicting no change", "least_change_taken_as_resolved": "0.8 eV"}}, "failed": {"a barrier's change between two metals on one substrate": "an error of 0.44 eV, against a bar of 0.40 and 0.38 for predicting no change", "work of separation": "an error in a change of 1.04 J/m², against a bar of 0.45 and 0.54 for predicting no change"}}, "known_limit": "Against measurements of liquid metals on crystals with a gap, this method's works of separation did worse than predicting no change. They are those of ideal, clean faces, and can be many times the measured ones, above all on diamond, SiC and nitrides.", "warnings": ["The 4f electrons of Nd are held in the core, as for a trivalent atom, by pslibrary's PAW files with an added f projector that was set by agreement with VASP.", "In real NdScO₃, 4f levels can lie inside this gap, which may then be narrower by half an eV or more, and neither code has them.", "Nothing tests how far the two crystals would react in time, or whether this interface could be grown. Other faces, endings or oxygen contents can give very different values."], "substrate": {"formula": "NdScO3", "space_group": "Pnma", "lattice_lengths_A": [5.796, 8.004, 5.571], "face": "(001)", "cells_in_the_ending": 1, "outer_planes_before_relaxing": "O₂, O at 0.5 Å, Nd₂Sc₂ at 1.1 Å, O at 1.7 Å", "on_the_relaxed_bare_face": "each element's outermost atom lies at a depth of 0.0 Å for O, 0.5 Å for Nd and 0.8 Å for Sc", "hse06_gap_eV": 6.12, "r2scan_rvv10_gap_without_spin_orbit_coupling_eV": 4.91, "spin_orbit_coupling_included": true, "bare_ionisation_energy_eV": 6.48, "bare_electron_affinity_eV": 0.36}, "film": {"formula": "Hf", "space_group": "P6_3/mmc", "lattice_lengths_A": [3.183, 3.183, 5.022], "face": "(10-11)", "cells_in_the_ending": 1, "outer_planes_before_relaxing": "Hf, Hf at 0.4 Å, Hf at 2.4 Å, Hf at 2.8 Å", "note": "The lattice lengths are the unstrained crystal's, and the bare levels the strained film's.", "bare_work_function_eV": 3.97}, "fit": "5 cells of Hf(10-11) on 2 of NdScO₃(001), with [4-51-3] along [110], in 92.8 Å² and 190 atoms; the film is strained by +1.2% and +0.6% in the plane and −0.5% along its normal", "values": {"electron_barrier_eV": 1.65, "hole_barrier_eV": 4.47, "work_of_separation_J_per_m2": 2.46, "shortest_distance_across_A": 2.09, "interface_dipole_eV": 1.96}, "standard_errors": {}, "definitions": {"electron_barrier_eV": "The substrate's conduction edge less the Fermi level.", "hole_barrier_eV": "The Fermi level less the substrate's valence edge.", "work_of_separation_J_per_m2": "The energy to part the interface into two relaxed slabs, with the film still strained.", "shortest_distance_across_A": "The shortest distance between an atom of the substrate and one of the film.", "interface_dipole_eV": "How far joining raises the film's levels against the substrate's, from where a common vacuum level puts them."}, "search": ["the learned potential PET-MAD, with D3's dispersion, relaxed 32 placings, and has a work of separation of 2.40 J/m² for this one", "NdScO₃ ends, before relaxing and in one cell of its face, in O₂, O at 0.5 Å, Nd₂Sc₂ at 1.1 Å, O at 1.7 Å", "Hf ends, before relaxing and in one cell of its face, in Hf, Hf at 0.4 Å, Hf at 2.4 Å, Hf at 2.8 Å", "the potential has no spin, and was given La in place of Nd"], "other_endings": [], "bonding": "shortest distance across 2.09 Å (Hf–O, the film's atom first); contacts within 1.17 times their covalent radii and 0.7 Å of both atoms' shortest: Hf–O 11.9 per nm² at 2.09–2.41 Å, Hf–Sc 2.2 per nm² at 2.87 Å, Hf–Nd 1.1 per nm² at 3.21 Å", "structure": {"cell_A": [[5.796, 8.004, 0.0], [-5.796, 8.004, 0.0], [0.0, 0.0, 44.8]], "symbols": "O O O Nd Sc Sc Nd O O O O O O Nd Sc Sc Nd O O O O O O Nd Sc Sc Nd O O O O O O Nd Sc Sc Nd O O O O O O Nd Sc Sc Nd O O O O O O Nd Sc Sc Nd O O O O O O Nd Sc Sc Nd O O O O O O Nd Sc Sc Nd O O O O O O Nd Sc Sc Nd O O O O O O Nd Sc Sc Nd O O O O O O Nd Sc Sc Nd O O O O O O Nd Sc Sc Nd O O O O O O Nd Sc Sc Nd O O O O O O Nd Sc Sc Nd O O O Hf Hf Hf Hf Hf Hf Hf Hf Hf Hf Hf Hf Hf Hf Hf Hf Hf Hf Hf Hf Hf Hf Hf Hf Hf Hf Hf Hf Hf Hf Hf Hf Hf Hf Hf Hf Hf Hf Hf Hf Hf Hf Hf Hf Hf Hf Hf Hf Hf Hf", "substrate_atoms": 140, "positions_from_the_learned_potential_A": [[2.08, 3.92, 7.22], [-3.71, 8.09, 7.22], [-0.26, 6.01, 7.48], [-2.69, 10.01, 8.05], [-5.52, 7.93, 8.09], [0.27, 4.08, 8.09], [3.14, 6.01, 7.82], [-0.18, 10.01, 8.19], [-1.64, 12.35, 9.24], [4.16, 7.66, 9.25], [1.11, 4.31, 9.86], [1.11, 7.69, 9.86], [-3.12, 10.01, 10.33], [-0.28, 14.01, 10.84], [-2.88, 7.99, 10.9], [-2.88, 12.02, 10.9], [0.26, 2.0, 10.92], [3.1, 6.0, 11.46], [-1.16, 11.56, 12.05], [-1.16, 8.44, 12.05], [1.74, 3.54, 12.62], [-4.05, 8.46, 12.62], [0.23, 6.0, 13.12], [-2.57, 10.0, 13.64], [0.0, 0.0, 13.72], [0.0, 4.0, 13.72], [2.57, 6.0, 13.81], [-0.23, 10.0, 14.33], [-1.74, 12.46, 14.82], [4.05, 7.55, 14.82], [1.15, 4.46, 15.41], [1.15, 7.55, 15.41], [-3.13, 10.0, 15.9], [-0.33, 14.01, 16.42], [-2.9, 8.0, 16.51], [2.9, 4.0, 16.51], [0.33, 2.0, 16.59], [3.13, 6.0, 17.11], [-1.15, 11.55, 17.61], [-1.15, 8.46, 17.61], [1.74, 3.54, 18.19], [-4.05, 8.46, 18.19], [0.23, 6.0, 18.69], [-2.57, 10.0, 19.21], [0.0, 0.0, 19.29], [0.0, 4.0, 19.29], [2.57, 6.0, 19.38], [-0.23, 10.0, 19.9], [-1.74, 12.46, 20.39], [4.05, 7.55, 20.39], [1.15, 4.37, 21.01], [1.13, 7.64, 21.04], [-3.08, 10.0, 21.61], [-0.29, 14.03, 22.01], [-2.91, 8.02, 22.07], [-2.91, 11.99, 22.07], [0.24, 2.0, 22.16], [3.07, 5.99, 22.61], [-1.19, 11.61, 23.32], [-1.19, 8.39, 23.32], [1.71, 3.59, 23.87], [-4.09, 8.4, 23.88], [0.26, 5.97, 24.39], [-2.53, 10.0, 24.89], [5.75, 8.04, 24.92], [-0.05, 3.96, 24.92], [2.78, 5.78, 24.92], [0.1, 10.0, 25.79], [-1.76, 12.0, 26.2], [4.22, 7.13, 26.32], [2.08, 11.93, 7.22], [2.08, 8.09, 7.22], [-0.26, 14.01, 7.48], [3.11, 10.01, 8.05], [0.27, 7.93, 8.09], [0.27, 12.08, 8.09], [-2.66, 6.01, 7.82], [-0.18, 2.0, 8.19], [-1.64, 4.34, 9.24], [-1.64, 7.66, 9.25], [1.11, 12.32, 9.86], [-4.69, 7.69, 9.86], [2.68, 10.01, 10.33], [-0.28, 6.0, 10.84], [2.92, 7.99, 10.9], [-2.88, 4.02, 10.9], [0.26, 10.01, 10.92], [-2.7, 6.0, 11.46], [-1.16, 3.56, 12.05], [4.63, 8.44, 12.05], [1.74, 11.55, 12.62], [1.74, 8.46, 12.62], [0.23, 14.01, 13.12], [3.23, 10.0, 13.64], [0.0, 8.0, 13.72], [-0.0, 12.01, 13.72], [-3.23, 6.0, 13.81], [-0.23, 2.0, 14.33], [-1.74, 4.46, 14.82], [-1.74, 7.55, 14.82], [1.15, 12.46, 15.41], [-4.64, 7.55, 15.41], [2.67, 10.0, 15.9], [-0.33, 6.0, 16.42], [2.9, 8.0, 16.51], [-2.9, 4.0, 16.51], [0.33, 10.0, 16.59], [-2.67, 6.0, 17.11], [-1.15, 3.54, 17.61], [4.64, 8.46, 17.61], [1.74, 11.55, 18.19], [1.74, 8.46, 18.19], [0.23, 14.01, 18.69], [3.23, 10.0, 19.21], [0.0, 8.0, 19.29], [-0.0, 12.01, 19.29], [-3.23, 6.0, 19.38], [-0.23, 2.0, 19.9], [-1.74, 4.46, 20.39], [-1.74, 7.55, 20.39], [1.13, 12.36, 21.04], [-4.64, 7.63, 21.01], [2.71, 10.0, 21.59], [-0.29, 5.97, 22.02], [2.91, 8.03, 22.14], [2.91, 11.98, 22.14], [0.29, 10.0, 22.13], [-2.73, 6.02, 22.61], [-1.12, 3.7, 23.21], [4.68, 8.3, 23.21], [1.75, 11.59, 23.88], [1.75, 8.4, 23.89], [0.26, 14.04, 24.39], [2.74, 10.0, 25.38], [0.08, 7.91, 24.87], [0.07, 12.1, 24.87], [-3.02, 6.22, 24.92], [-0.58, 2.0, 25.6], [-1.57, 4.86, 26.32], [-1.76, 8.0, 26.2], [-2.58, 9.99, 37.58], [0.62, 9.99, 37.22], [-1.29, 11.6, 35.35], [1.85, 11.59, 34.87], [0.04, 9.99, 32.88], [-2.63, 11.59, 32.48], [1.32, 11.68, 30.52], [-1.34, 10.0, 29.96], [-3.13, 11.68, 27.89], [-0.02, 11.47, 27.67], [3.22, 5.19, 37.58], [0.62, 13.19, 37.22], [4.5, 6.8, 35.35], [-3.95, 6.79, 34.87], [0.04, 13.2, 32.88], [3.17, 6.79, 32.48], [-4.41, 6.77, 30.45], [-1.35, 13.22, 30.02], [2.72, 7.13, 27.96], [0.03, 14.65, 27.7], [3.22, 8.39, 37.58], [-5.18, 8.39, 37.22], [-1.29, 1.99, 35.35], [-3.95, 9.99, 34.87], [0.04, 0.39, 32.88], [3.17, 9.99, 32.48], [1.42, 1.99, 30.42], [4.57, 8.35, 30.1], [2.65, 9.99, 28.63], [0.06, 2.0, 27.59], [-2.58, 3.58, 37.58], [0.62, 3.59, 37.22], [-1.29, 5.2, 35.35], [1.85, 5.19, 34.87], [0.04, 3.59, 32.88], [-2.63, 5.19, 32.48], [1.39, 5.21, 30.45], [-1.22, 3.65, 30.1], [-3.08, 4.86, 27.96], [0.03, 5.36, 27.69], [-2.58, 6.79, 37.58], [0.62, 6.79, 37.22], [-1.29, 8.4, 35.35], [1.85, 8.39, 34.87], [0.04, 6.79, 32.88], [-2.63, 8.39, 32.48], [1.32, 8.3, 30.52], [-1.35, 6.77, 30.02], [-3.13, 8.31, 27.89], [-0.02, 8.55, 27.67]], "relaxed_positions_A": [[2.08, 3.92, 7.22], [-3.71, 8.09, 7.22], [-0.26, 6.01, 7.48], [-2.69, 10.01, 8.05], [-5.52, 7.93, 8.09], [0.27, 4.08, 8.09], [3.14, 6.01, 7.82], [-0.18, 10.01, 8.19], [-1.64, 12.35, 9.24], [4.16, 7.66, 9.25], [1.11, 4.31, 9.86], [1.11, 7.69, 9.86], [-3.12, 10.01, 10.33], [-0.28, 14.01, 10.84], [-2.88, 7.99, 10.9], [-2.88, 12.02, 10.9], [0.26, 2.0, 10.92], [3.1, 6.0, 11.46], [-1.16, 11.56, 12.05], [-1.16, 8.44, 12.05], [1.74, 3.54, 12.62], [-4.05, 8.46, 12.62], [0.23, 6.0, 13.12], [-2.57, 10.0, 13.64], [0.0, 0.0, 13.72], [0.0, 4.0, 13.72], [2.57, 6.0, 13.81], [-0.23, 10.0, 14.33], [-1.74, 12.46, 14.82], [4.05, 7.55, 14.82], [1.15, 4.46, 15.41], [1.15, 7.55, 15.41], [-3.13, 10.0, 15.9], [-0.33, 14.01, 16.42], [-2.9, 8.0, 16.51], [2.9, 4.0, 16.51], [0.33, 2.0, 16.59], [3.13, 6.0, 17.11], [-1.15, 11.55, 17.61], [-1.15, 8.46, 17.61], [1.74, 3.54, 18.19], [-4.05, 8.46, 18.19], [0.23, 6.0, 18.69], [-2.57, 10.0, 19.21], [0.0, 0.0, 19.29], [0.0, 4.0, 19.29], [2.57, 6.0, 19.38], [-0.23, 10.0, 19.9], [-1.74, 12.46, 20.39], [4.05, 7.55, 20.39], [1.17, 4.45, 20.96], [1.15, 7.57, 20.99], [-3.13, 10.0, 21.48], [-0.34, 14.04, 21.96], [-2.91, 8.02, 22.07], [-2.91, 11.99, 22.07], [0.32, 2.0, 22.15], [3.12, 5.98, 22.63], [-1.16, 11.55, 23.22], [-1.16, 8.46, 23.22], [1.71, 3.54, 23.8], [-4.09, 8.47, 23.8], [0.28, 5.97, 24.25], [-2.5, 10.0, 24.85], [5.68, 8.03, 24.79], [-0.11, 3.98, 24.79], [2.67, 5.74, 24.93], [0.09, 10.0, 25.75], [-1.78, 12.02, 26.05], [4.22, 7.1, 26.18], [2.08, 11.93, 7.22], [2.08, 8.09, 7.22], [-0.26, 14.01, 7.48], [3.11, 10.01, 8.05], [0.27, 7.93, 8.09], [0.27, 12.08, 8.09], [-2.66, 6.01, 7.82], [-0.18, 2.0, 8.19], [-1.64, 4.34, 9.24], [-1.64, 7.66, 9.25], [1.11, 12.32, 9.86], [-4.69, 7.69, 9.86], [2.68, 10.01, 10.33], [-0.28, 6.0, 10.84], [2.92, 7.99, 10.9], [-2.88, 4.02, 10.9], [0.26, 10.01, 10.92], [-2.7, 6.0, 11.46], [-1.16, 3.56, 12.05], [4.63, 8.44, 12.05], [1.74, 11.55, 12.62], [1.74, 8.46, 12.62], [0.23, 14.01, 13.12], [3.23, 10.0, 13.64], [0.0, 8.0, 13.72], [0.0, 12.01, 13.72], [-3.23, 6.0, 13.81], [-0.23, 2.0, 14.33], [-1.74, 4.46, 14.82], [-1.74, 7.55, 14.82], [1.15, 12.46, 15.41], [-4.64, 7.55, 15.41], [2.67, 10.0, 15.9], [-0.33, 6.0, 16.42], [2.9, 8.0, 16.51], [-2.9, 4.0, 16.51], [0.33, 10.0, 16.59], [-2.67, 6.0, 17.11], [-1.15, 3.54, 17.61], [4.64, 8.46, 17.61], [1.74, 11.55, 18.19], [1.74, 8.46, 18.19], [0.23, 14.01, 18.69], [3.23, 10.0, 19.21], [0.0, 8.0, 19.29], [0.0, 12.01, 19.29], [-3.23, 6.0, 19.38], [-0.23, 2.0, 19.9], [-1.74, 4.46, 20.39], [-1.74, 7.55, 20.39], [1.15, 12.44, 20.99], [-4.62, 7.56, 20.96], [2.67, 10.0, 21.47], [-0.34, 5.97, 21.96], [2.9, 8.02, 22.12], [2.9, 11.99, 22.12], [0.35, 10.0, 22.14], [-2.68, 6.02, 22.63], [-1.07, 3.68, 23.06], [4.72, 8.32, 23.06], [1.72, 11.52, 23.78], [1.72, 8.48, 23.78], [0.28, 14.04, 24.25], [2.72, 10.01, 25.32], [0.05, 7.91, 24.78], [0.04, 12.09, 24.78], [-3.12, 6.26, 24.93], [-0.63, 2.0, 25.47], [-1.58, 4.91, 26.18], [-1.78, 7.99, 26.05], [-2.52, 10.0, 37.47], [0.68, 10.0, 37.1], [-1.23, 11.61, 35.24], [1.91, 11.6, 34.76], [0.1, 10.0, 32.77], [-2.57, 11.6, 32.36], [1.38, 11.67, 30.41], [-1.28, 10.0, 29.9], [-3.1, 11.61, 27.8], [-0.0, 11.48, 27.58], [3.28, 5.19, 37.47], [0.68, 13.2, 37.1], [4.56, 6.81, 35.24], [-3.88, 6.8, 34.76], [0.1, 13.21, 32.77], [3.23, 6.8, 32.36], [-4.34, 6.77, 30.35], [-1.24, 13.2, 29.92], [2.75, 7.14, 27.87], [0.03, 14.68, 27.59], [3.28, 8.4, 37.47], [-5.12, 8.4, 37.1], [-1.23, 2.0, 35.24], [-3.88, 10.0, 34.76], [0.1, 0.4, 32.77], [3.23, 10.0, 32.36], [1.43, 2.0, 30.32], [4.64, 8.3, 30.01], [2.77, 10.0, 28.53], [0.04, 2.0, 27.45], [-2.52, 3.59, 37.47], [0.68, 3.6, 37.1], [-1.23, 5.21, 35.24], [1.91, 5.2, 34.76], [0.1, 3.6, 32.77], [-2.57, 5.2, 32.36], [1.46, 5.24, 30.35], [-1.16, 3.7, 30.01], [-3.04, 4.86, 27.87], [0.03, 5.33, 27.59], [-2.52, 6.8, 37.47], [0.68, 6.8, 37.1], [-1.23, 8.41, 35.24], [1.91, 8.4, 34.76], [0.1, 6.8, 32.77], [-2.57, 8.4, 32.36], [1.38, 8.33, 30.41], [-1.24, 6.81, 29.92], [-3.1, 8.4, 27.8], [-0.0, 8.53, 27.58]], "largest_force_eV_per_A": 0.008}, "run_times": ["structure search with the learned potential PET-MAD and D3 (190 atoms): 482 s on 16 vCPUs (AMD EPYC).", "r²SCAN+rVV10 potentials and edges of a bulk crystal in our DFT code (20 atoms): 8 s on 16 vCPUs (AMD EPYC).", "HSE06 band edges of a bulk crystal in our DFT code (20 atoms): 75 s on 60 vCPUs (AMD EPYC).", "r²SCAN+rVV10 relaxation of a slab in our DFT code, 3 runs (50 to 190 atoms): 35 to 1,054 s each on 16 vCPUs (AMD EPYC).", "r²SCAN+rVV10 single point of a slab in our DFT code (190 atoms): 455 s on 60 vCPUs (Intel Xeon).", "r²SCAN+rVV10 single point of a slab in our DFT code, 2 runs (50 to 140 atoms): 89 to 245 s each on 16 vCPUs (Intel Xeon)."]}